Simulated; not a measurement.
{"series": "Interstitials diffusing along the coincidence interface of Al3Sc(111) with hcp Co(0001)", "what_changes": "the moving element", "about": "These values are gathered from the members' own records, and the series may have further members that aren't given here. A pair of members is compared in the methods that have both. The methods disagree on it if two put it in opposite orders, each by more than any stated margin, and it's otherwise too close to tell if one is within that margin. Signs are counted likewise. A percentage is null where the mean size is within the margin. Agreement between methods doesn't show that they're right.", "quantities": [{"quantity": "migration barrier in the easiest direction, in eV", "methods_and_checks": ["Each migration barrier counts from the lowest state in its own cell, so an interface that binds the mover can have a higher one than the crystal and still carry more. A migration barrier leaves out the cost of forming the defect. Antisites weren't sought beside a guest, while one of the host's own defects stands for any small group that was found with that atom less or more. Guests weren't tried inside the liner or cap. This sort missed its lab check, of activation energies along wires' interfaces. Differences between liners or caps were off by 0.39 eV, or 128% of their measured size. Real liners and caps are often amorphous, and ours are crystals."]}, {"quantity": "segregation energy of the lowest state, in eV (negative where it's bound)"}, {"quantity": "migration barrier in the easiest direction less the perfect crystal's, in eV", "methods_and_checks": ["Each migration barrier counts from the lowest state in its own cell, so an interface that binds the mover can have a higher one than the crystal and still carry more. A migration barrier leaves out the cost of forming the defect. Antisites weren't sought beside a guest, while one of the host's own defects stands for any small group that was found with that atom less or more. Guests weren't tried inside the liner or cap. This sort missed its lab check, of activation energies along wires' interfaces. Differences between liners or caps were off by 0.39 eV, or 128% of their measured size. Real liners and caps are often amorphous, and ours are crystals."]}, {"quantity": "activation energy of that mover's dilute flux in the easiest direction less the perfect crystal's, in eV (with the segregation energy counted)", "methods_and_checks": ["Each migration barrier counts from the lowest state in its own cell, so an interface that binds the mover can have a higher one than the crystal and still carry more. A migration barrier leaves out the cost of forming the defect. Antisites weren't sought beside a guest, while one of the host's own defects stands for any small group that was found with that atom less or more. Guests weren't tried inside the liner or cap. This sort missed its lab check, of activation energies along wires' interfaces. Differences between liners or caps were off by 0.39 eV, or 128% of their measured size. Real liners and caps are often amorphous, and ours are crystals."]}]}